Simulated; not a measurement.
{"formula": "Cs2CeGe3O9", "space_group": "P6_3/m", "property": "orbital make-up of the electronic states", "method": {"name": "r²SCAN, with Löwdin's projections of the states", "program": "our DFT code", "known_error": "In our tests on 61 crystals, our DFT code and VASP agreed within 0.05 eV on a centre and 1 point on a share nine times in ten, but another choice of orbitals often changes a share by 10 to 60% of itself, and typically moves a centre by 0.1 eV, or by 0.3 for an early metal's d and 0.7 for a metal's p."}, "notes": ["Our DFT code projects the states on free atoms' orbitals, made orthogonal by Löwdin's method, and our own script averages over energy, so counts and shares are approximate.", "A shell's centre is the mean energy of the middle 80% of its filled states, over all its element's atoms, and its marks are the means around their 10% and 90% points. Its count includes its share of the bonds, so a formally empty shell has one too.", "What a shell has below the lowest energy that is counted, as in the 2s bands of N, O and F, is left out, so its count can be short.", "Energies are from the valence-band top, and states are counted down to −12 eV, or −17 for Cs 5p and Ge 4s. A shell may have gaps between its marks, so its centre is a mean and needn't be a level. Weight in a distant band can pull a mark far out, and the centre too.", "The shares of the highest filled and the lowest empty state are means over any states that are degenerate with them. Those within 0.3 eV can differ, since a flatter band nearby can outweigh that state.", "The rest of the states lies in shells that aren't named, such as most elements' outer s, or in no orbital, as between the atoms. Most metals' empty p shells aren't projected on, so their neighbours' counts and shares take in part of that weight.", "The empty d shell of Cs isn't projected on, so the other atoms' shares take in part of that weight.", "The d shell of Ce is wide enough to take in part of the neighbours' states, so its weight in the filled states can be too high.", "These states are calculated without spin–orbit coupling, which would split Ce 4f and Cs 5p.", "The remaining notes are on the crystal's structure and ground state.", "The gap in r²SCAN is typically 20 to 30% too narrow, by our tests."], "structure": {"cell": {"a": 7.529, "c": 11.065}, "sites": [["Cs", "4f", "1/3", "2/3", 0.0593], ["Ce", "2b", 0, 0, 0], ["Ge", "6h", 0.3872, 0.1368, 0.25], ["O", "6h", 0.4901, 0.4062, 0.25], ["O", "12i", 0.0334, 0.7747, 0.6163]], "relaxed_in": "r²SCAN", "starting_structure": "a guess, made by putting other elements into another crystal's structure, and relaxing or resizing it with learned potentials"}, "values": {"filled_shells": {"Cs 5p": {"electrons_per_atom": 5.9, "centre_eV": -6.01, "lower_mark_eV": -6.3, "upper_mark_eV": -5.4}, "Ce 5d": {"electrons_per_atom": 1.4, "centre_eV": -2.22, "lower_mark_eV": -4.9, "upper_mark_eV": -0.9}, "Ce 4f": {"electrons_per_atom": 0.9, "centre_eV": -0.88, "lower_mark_eV": -2.8, "upper_mark_eV": -0.2}, "Ge 4s": {"electrons_per_atom": 0.6, "centre_eV": -6.65, "lower_mark_eV": -10.1, "upper_mark_eV": -4.3}, "Ge 4p": {"electrons_per_atom": 1.0, "centre_eV": -3.48, "lower_mark_eV": -5.8, "upper_mark_eV": -1.5}, "O 2p": {"electrons_per_atom": 5.0, "centre_eV": -1.62, "lower_mark_eV": -4.8, "upper_mark_eV": -0.2}}, "shares_within_0.3_eV_of_the_valence_band_top_percent": {"O 2p": 95, "Ce 4f": 2, "the rest": 3}, "shares_within_0.3_eV_of_the_conduction_band_bottom_percent": {"Ce 4f": 97, "O 2p": 3}, "shares_of_the_highest_filled_state_percent": {"O 2p": 96, "Ce 4f": 1, "the rest": 3}, "shares_of_the_lowest_empty_state_percent": {"Ce 4f": 100}}, "ground_state": {"method": "r²SCAN", "program": "our DFT code", "energy_above_hull_meV_per_atom": 0, "magnetic_order": "none"}, "notes_on_the_results": {"notes": ["The highest energy at which Cs 5p holds most of the states is −5.77 eV, and the next band begins 0.65 eV above that."]}, "run_times": {"this_property": ["Our DFT code, r²SCAN single point with density of states (30 atoms, 48 k-points, 405-point k-mesh for the density of states): 70 s on 16 vCPUs (Intel Xeon)."]}}